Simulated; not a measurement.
{"formula": "BaY2Si6", "space_group": "P6/mmm", "property": "orbital make-up of the electronic states", "method": {"name": "r²SCAN, with Löwdin's projections of the states", "program": "our DFT code", "known_error": "In our tests on 61 crystals, our DFT code and VASP agreed within 0.05 eV on a centre and 1 point on a share nine times in ten, but another choice of orbitals often changes a share by 10 to 60% of itself, and typically moves a centre by 0.1 eV, or by 0.3 for an early metal's d and 0.7 for a metal's p."}, "notes": ["Our DFT code projects the states on free atoms' orbitals, made orthogonal by Löwdin's method, and our own script averages over energy, so counts and shares are approximate.", "A shell's centre is the mean energy of the middle 80% of its filled states, over all its element's atoms, and its marks are the means around their 10% and 90% points. Its count includes its share of the bonds, so a formally empty shell has one too.", "Energies are from the Fermi level, and states are counted down to −17 eV. A shell may have gaps between its marks, so its centre is a mean and needn't be a level. Weight in a distant band can pull a mark far out, and the centre too.", "Densities of states are of both spins, and are converged to about 5%, except beside narrow peaks and in dips. Those at the Fermi level are averaged over about 0.1 eV, so beside a steep edge they take in its tail.", "The rest of the states lies in shells that aren't named, such as most elements' outer s, or in no orbital, as between the atoms. Most metals' empty p shells aren't projected on, so their neighbours' counts and shares take in part of that weight.", "The empty d shell of Ba is projected on for the shares, and not for the counts.", "The d shells of Ba and Y are wide enough to take in part of the neighbours' states, so their weight in the filled states and at the Fermi level can be too high.", "These states are calculated without spin–orbit coupling, which would split Ba 5p."], "values": {"filled_shells": {"Ba 5p": {"electrons_per_atom": 5.9, "centre_eV": -13.17, "lower_mark_eV": -13.8, "upper_mark_eV": -9.6}, "Y 4d": {"electrons_per_atom": 2.2, "centre_eV": -2.6, "lower_mark_eV": -8.6, "upper_mark_eV": -0.5}, "Si 3p": {"electrons_per_atom": 3.0, "centre_eV": -4.02, "lower_mark_eV": -8.8, "upper_mark_eV": -1.1}}, "states_at_the_fermi_level_per_eV_per_atom": 0.48, "mean_states_per_eV_per_atom_in_ranges_from_the_fermi_level": {"−1.5 to 0 eV": 0.4, "−0.3 to 0 eV": 0.43, "0 to 0.3 eV": 0.53, "0 to 1.5 eV": 0.48}, "shares_at_the_fermi_level_percent": {"Si 3p": 44, "Y 4d": 24, "Ba 5d": 8, "the rest": 25}, "states_at_the_fermi_level_per_eV_per_atom_of_its_element": {"Ba 5d": 0.33, "Y 4d": 0.52, "Si 3p": 0.32}}, "structure": {"cell": {"a": 7.197, "c": 4.222}, "sites": [["Ba", "1a", 0, 0, 0], ["Y", "2c", "1/3", "2/3", 0], ["Si", "6k", 0.3407, 0, 0.5]], "relaxed_in": "r²SCAN", "starting_structure": "a guess, made by putting other elements into a known structure and scaling its cell"}, "ground_state": {"method": "r²SCAN", "program": "our DFT code", "energy_above_hull_meV_per_atom": 159, "magnetic_order": "none"}, "notes_on_the_results": {"notes": ["Within 1.5 eV of the Fermi level the density of states, per eV and atom and averaged over about 0.1 eV, is highest (0.55) at +1.25 eV. Within 1.5 eV of the Fermi level it is lowest (0.34) at −0.35 eV."]}, "run_times": {"this_property": ["Our DFT code, r²SCAN single point with density of states, 2 runs (9 atoms, 324 k-points, 1,936-point k-mesh for the density of states): 11 to 12 s each on 16 vCPUs (AMD EPYC).", "Of these, the runs added for the analysis of the shells (methods run: r²SCAN) used 2.9 vCPU-minutes.", "Of these, the runs added for the analysis of the Fermi level (methods run: r²SCAN) used 3.2 vCPU-minutes.", "A calculation may also rest on runs that weren't added for it."]}}